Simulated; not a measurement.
{"property": "how strain changes a point defect's energies", "host": "diamond", "formula": "C", "defect": "Sn on a site of C paired with an interstitial H", "symbol": "Sn_C–H_i", "method": "Plane-wave PAW DFT, in a supercell of 256 sites with one k-point away from Γ, Gaussian smearing of 0.01 eV and no symmetry, at 0 K and without vibrations, dispersion or spin–orbit coupling. Each charge starts from its own lowest site, structure and spin, which a search of many sites, rebonded shapes and random moves had found in r²SCAN and HSE06, without strain and with an older build. HSE06 relaxed the atoms to 0.005 eV/Å without strain, and to 0.01 at each strain of the series. DD-r²SCAN and r²SCAN each moved the atoms again, without strain. Each method has its own lattice and elastic constants, and its cutoff's middle is 510 eV in HSE06, 570 eV in DD-r²SCAN and 570 eV in r²SCAN. DD-r²SCAN is a dielectric-dependent global hybrid on r²SCAN, whose 17.3% of exact exchange is the inverse of r²SCAN's optical permittivity. G₀W₀ gives only the slope of the host's gap, on r²SCAN's orbitals and lattice and among 6×6×6 k-points. Each relaxed cell was searched for lower electronic states, with an open shell's net spin held. A strained one starts from the unstrained structure and magnetic order, so another form may come lower under strain. Dipoles come from the stress less the perfect supercell's, averaged over the defect's own symmetry. Charged formation energies have Kumagai and Oba's correction, with r²SCAN's static permittivity and its slope in the strain. Their dipoles take the band edge's own slope, in place of the program's estimated offset.", "known_error": "Against measurements, and as a share of their mean size, HSE06 missed the volumes of 12 dopants in Si, Ge, GaAs and diamond by 20% on average, the pressure shifts of 16 levels in Si, Ge, GaAs and InP by 19%, and the traceless dipoles of 6 defects in Si and diamond by 26%, with every clear sign right. Most of those levels' shifts are largely the band's own. No other host was checked, and so no oxide or nitride.", "definitions": "Strain and stress are positive in tension. The conventional cell's a lies along x and its b in the plane of x and y, and tensors are listed as xx, yy, zz, yz, xz and xy. The elastic dipole is minus the formation energy's slope in the strain, with the atoms' chemical potentials fixed. The relaxation volume is that energy's slope in the pressure, where 1 Å³ is 6.24 meV/GPa. It's the crystal's change of volume at a fixed number of sites. An atom's listed neighbours are only its nearest, and may leave out bonds that are over about a tenth longer. A charged defect's values depend on where its electrons go, and have the Fermi level tied to the valence band's top unless they name the conduction band. Where a strain splits either edge, dipoles and slopes take its mean, while the series takes the highest valence state and the lowest conduction one. Under biaxial strain the crystal is a film on the named plane with a free face, and under uniaxial stress a bar along the named direction with free sides, both by linear elasticity. Slopes are for the printed orientation under each equivalent plane or direction. The series takes at each sign the one that lowers the energy most, as if the defect could turn. Each charge is oriented and turned by itself, so the difference of two charges' printed slopes needn't be a level's.", "notes": ["In HSE06's lowest form at the charge -1, the H that has 1 C at 1.04 Å also has 1 C at 1.35 Å, at the bond's other end.", "At the charge 0: In the search this pair lay above its separated parts at every Fermi level, so it isn't bound, and would last only while they can't move.", "At the charge -1: In the search this pair lay above its separated parts at every Fermi level, so it isn't bound, and would last only while they can't move."], "host_crystal": {"space_group": "Fd-3m", "a_b_c_Å": {"HSE06": [3.546, 3.546, 3.546], "DD-r²SCAN": [3.546, 3.546, 3.546], "r²SCAN": [3.56, 3.56, 3.56]}, "volume_per_atom_Å3": {"HSE06": 5.57, "DD-r²SCAN": 5.57, "r²SCAN": 5.64}, "bulk_modulus_GPa": {"HSE06": 470, "DD-r²SCAN": 471, "r²SCAN": 451}, "elastic_constants_in_HSE06_GPa": {"C11": 1138, "C12": 137, "C44": 609}, "band_gap_eV": {"HSE06": 5.33, "DD-r²SCAN": 5.62, "r²SCAN": 4.36}, "gap_under_pressure_meV_per_GPa": {"HSE06": 5.3, "DD-r²SCAN": 5.5, "r²SCAN": 5.2, "G₀W₀": 6.2}, "dipole_to_add_per_unit_charge_for_the_conduction_band_in_HSE06_eV": [2.5, 2.5, 2.5, 0.0, 0.0, 0.0]}, "states": [{"charge": 1, "net_spin_μB": 0, "structure_in_HSE06": {"point_group_within_0.04_Å": "3m", "in_words": "One H lies between the sites, with 1 C at 1.03 Å. One Sn has 4 C at 1.88 to 1.95 Å, and lies on a site of C, which in the perfect crystal has 4 neighbours at a mean 1.53 Å. One C has 1 H at 1.03 Å, 3 C at 1.54 Å and 1 Sn at 1.95 Å, and lies 0.46 Å from a site of C, which in the perfect crystal has 4 neighbours at a mean 1.53 Å. The host's other largest moves are C by 0.33 Å, C by 0.33 Å and C by 0.33 Å.", "nearest_atoms_Å": ["Sn 0.95 -0.95 0.95", "C -0.18 0.18 -0.18", "H -0.77 0.77 -0.77", "C -0.86 0.86 1.03", "C -0.86 -1.03 -0.86", "C 1.03 0.86 -0.86", "C 2.04 0.12 2.04", "C 2.04 -2.04 -0.12", "C -0.12 -2.04 2.04"]}, "Bader_charges_and_volumes_in_HSE06": "H +0.24 e and 1.1 Å³; Sn +1.83 e and 9.7 Å³; C -0.57 e and 5.9 Å³", "elastic_dipole_eV": {"HSE06": [54.7, 54.7, 54.7, 5.7, -5.7, 5.7], "DD-r²SCAN": [55.5, 55.5, 55.5, 5.8, -5.8, 5.8], "r²SCAN": [54.5, 54.5, 54.5, 5.6, -5.6, 5.6]}, "relaxation_volume_Å3": {"HSE06": 18.6, "DD-r²SCAN": 18.9, "r²SCAN": 19.3}, "relaxation_volume_with_the_Fermi_level_at_the_conduction_band_Å3": {"HSE06": 19.5, "DD-r²SCAN": 19.7, "r²SCAN": 20.2}, "slopes_of_the_formation_energy": {"meV_per_%_of_biaxial_strain": {"(0 0 1), (0 1 0), (1 0 0)": {"HSE06": -962, "DD-r²SCAN": -987, "r²SCAN": -972}}, "meV_per_%_of_strain_under_uniaxial_stress": {"[1 1 0], [1 0 -1], [0 1 1]": {"HSE06": -533, "DD-r²SCAN": -547, "r²SCAN": -537}, "[1 -1 0], [1 0 1], [0 1 -1]": {"HSE06": -419, "DD-r²SCAN": -430, "r²SCAN": -422}}}}, {"charge": 0, "net_spin_μB": 1, "structure_in_HSE06": {"point_group_within_0.04_Å": "m", "in_words": "One H lies between the sites, with 1 C at 1.02 Å. One Sn has 4 C at 1.86 to 1.91 Å, and lies on a site of C, which in the perfect crystal has 4 neighbours at a mean 1.53 Å. One C has 1 H at 1.02 Å, 2 C at 1.44 Å and 1 Sn at 1.86 Å, and lies 0.52 Å from a site of C, which in the perfect crystal has 4 neighbours at a mean 1.53 Å. The host's other largest moves are C by 0.40 Å, C by 0.34 Å and C by 0.34 Å. The largest moments, in μB, are 0.46 on C and 0.13 on C.", "nearest_atoms_Å": ["Sn 0.80 -0.80 0.80", "C -0.07 0.59 -0.07", "H -0.74 0.21 -0.74", "C -1.10 -1.07 -1.10", "C -0.93 1.15 0.93", "C 0.93 1.15 -0.94", "C 1.95 -1.89 -0.22", "C -0.22 -1.89 1.95", "C 1.93 0.27 1.93"]}, "Bader_charges_and_volumes_in_HSE06": "H +0.08 e and 1.6 Å³; Sn +1.74 e and 9.9 Å³; C -0.46 e and 5.9 Å³", "elastic_dipole_eV": {"HSE06": [56.2, 73.5, 56.2, 10.5, -0.1, 10.5], "DD-r²SCAN": [57.0, 74.7, 57.0, 10.7, 0.1, 10.7], "r²SCAN": [55.8, 73.0, 55.8, 10.4, 0.4, 10.4]}, "relaxation_volume_Å3": {"HSE06": 21.1, "DD-r²SCAN": 21.4, "r²SCAN": 21.8}, "slopes_of_the_formation_energy": {"meV_per_%_of_biaxial_strain": {"(0 0 1), (1 0 0)": {"HSE06": -1162, "DD-r²SCAN": -1191, "r²SCAN": -1168}, "(0 1 0)": {"HSE06": -948, "DD-r²SCAN": -974, "r²SCAN": -959}}, "meV_per_%_of_strain_under_uniaxial_stress": {"[1 1 0], [0 1 1]": {"HSE06": -681, "DD-r²SCAN": -697, "r²SCAN": -682}, "[1 -1 0], [1 0 1], [0 1 -1]": {"HSE06": -469, "DD-r²SCAN": -482, "r²SCAN": -473}, "[1 0 -1]": {"HSE06": -470, "DD-r²SCAN": -481, "r²SCAN": -469}}}}, {"charge": -1, "net_spin_μB": 0, "structure_in_HSE06": {"point_group_within_0.04_Å": "m", "in_words": "One H lies between the sites, with 1 C at 1.04 Å. One Sn has 4 C at 1.85 to 1.94 Å and 1 H at 2.15 Å, and lies 0.17 Å from a site of C, which in the perfect crystal has 4 neighbours at a mean 1.53 Å. One C has 1 H at 1.04 Å, 2 C at 1.41 Å and 1 Sn at 1.85 Å, and lies 0.61 Å from a site of C, which in the perfect crystal has 4 neighbours at a mean 1.53 Å. The host's other largest moves are C by 0.40 Å, C by 0.33 Å and C by 0.33 Å.", "nearest_atoms_Å": ["Sn 0.72 -0.78 0.72", "C -0.06 0.69 -0.06", "H -0.66 0.09 -0.66", "C -1.12 -1.09 -1.12", "C -0.96 1.19 0.91", "C 0.91 1.19 -0.96", "C 1.91 -1.88 -0.24", "C -0.24 -1.88 1.91", "C 1.89 0.25 1.89"]}, "Bader_charges_and_volumes_in_HSE06": "H +0.21 e and 1.4 Å³; Sn +1.76 e and 9.8 Å³; C -0.58 e and 5.9 Å³", "elastic_dipole_eV": {"HSE06": [54.6, 80.4, 54.6, 13.7, -1.7, 13.7], "DD-r²SCAN": [55.4, 81.6, 55.4, 13.9, -1.3, 13.9], "r²SCAN": [54.4, 79.4, 54.4, 13.5, -0.8, 13.5]}, "relaxation_volume_Å3": {"HSE06": 21.5, "DD-r²SCAN": 21.8, "r²SCAN": 22.3}, "relaxation_volume_with_the_Fermi_level_at_the_conduction_band_Å3": {"HSE06": 20.7, "DD-r²SCAN": 20.9, "r²SCAN": 21.4}, "slopes_of_the_formation_energy": {"meV_per_%_of_biaxial_strain": {"(0 0 1), (1 0 0)": {"HSE06": -1219, "DD-r²SCAN": -1248, "r²SCAN": -1221}, "(0 1 0)": {"HSE06": -899, "DD-r²SCAN": -927, "r²SCAN": -918}}, "meV_per_%_of_strain_under_uniaxial_stress": {"[1 1 0], [0 1 1]": {"HSE06": -742, "DD-r²SCAN": -758, "r²SCAN": -739}, "[1 -1 0], [0 1 -1]": {"HSE06": -465, "DD-r²SCAN": -477, "r²SCAN": -465}, "[1 0 -1]": {"HSE06": -463, "DD-r²SCAN": -473, "r²SCAN": -461}, "[1 0 1]": {"HSE06": -427, "DD-r²SCAN": -445, "r²SCAN": -445}}}}], "levels": [{"transition": "(+1/0)", "above_the_valence_band_eV": {"HSE06": 2.92, "DD-r²SCAN": 2.85, "r²SCAN": 2.18}, "growth_of_its_distance_from_the_valence_band_meV_per_GPa": {"HSE06": 16, "DD-r²SCAN": 16, "r²SCAN": 16}, "growth_of_its_distance_from_the_conduction_band_meV_per_GPa": {"HSE06": -10, "DD-r²SCAN": -10, "r²SCAN": -10}}, {"transition": "(0/-1)", "above_the_valence_band_eV": {"HSE06": 3.79, "DD-r²SCAN": 4.0, "r²SCAN": 3.24}, "growth_of_its_distance_from_the_valence_band_meV_per_GPa": {"HSE06": 3, "DD-r²SCAN": 3, "r²SCAN": 3}, "growth_of_its_distance_from_the_conduction_band_meV_per_GPa": {"HSE06": 3, "DD-r²SCAN": 3, "r²SCAN": 2}}], "agreement_of_the_methods": "Each of the defect's volumes and slopes has 3 methods. Of the 21 that aren't close to zero, they agree on every sign, and their range is a median 3% of the largest size. They agree on the order of the charges' volumes.", "series_in_HSE06": {"hydrostatic_pressure": {"volume_change_%": [-1.5, 0.0, 1.5], "pressure_GPa": [7.27, 0.0, -6.85], "band_gap_eV": [5.366, 5.328, 5.291], "charge_+1": {"change_in_formation_energy_meV": [829, 0, -809], "the_same_at_the_conduction_band_meV": [867, 0, -846], "mean_distance_from_H_to_its_1_nearest_C_Å": [1.031, 1.033, 1.035], "mean_distance_from_Sn_to_its_4_nearest_C_Å": [1.889, 1.897, 1.905]}, "charge_0": {"change_in_formation_energy_meV": [940, 0, -919], "mean_distance_from_H_to_its_1_nearest_C_Å": [1.016, 1.021, 1.025], "mean_distance_from_Sn_to_its_4_nearest_C_Å": [1.875, 1.882, 1.889]}, "charge_-1": {"change_in_formation_energy_meV": [959, 0, -938], "mean_distance_from_H_to_its_1_nearest_C_Å": [1.033, 1.039, 1.044], "mean_distance_from_Sn_to_its_4_nearest_C_Å": [1.884, 1.891, 1.897]}, "(+1/0)_above_the_valence_band_eV": [3.028, 2.917, 2.807], "(0/-1)_above_the_valence_band_eV": [3.805, 3.786, 3.767]}, "biaxial_strain_on_(0 0 1)_unless_another_is_named": {"strain_%": [-2.0, -1.0, 0.0, 1.0, 2.0], "stress_GPa": [-26.73, -12.88, 0.0, 11.97, 23.08], "volume_change_per_unit_strain": 1.76, "band_gap_eV": [5.069, 5.2, 5.328, 4.952, 4.591], "rise_of_the_valence_top_beyond_its_mean_slope_meV": [146, 69, 0, 130, 254], "what_spin–orbit_coupling_would_add_to_that_rise_meV": [0, 0, 0, -5, -5], "charge_+1": {"change_in_formation_energy_meV": [2093, 1037, 0, -825, -1643], "the_same_at_the_conduction_band_meV": [1834, 909, 0, -1201, -2380], "mean_distance_from_H_to_its_1_nearest_C_Å": [1.029, 1.031, 1.033, 1.035, 1.038], "mean_distance_from_Sn_to_its_4_nearest_C_Å": [1.88, 1.888, 1.897, 1.906, 1.915]}, "charge_0": {"plane": ["(0 1 0)", "(0 1 0)", null, "(0 0 1)", "(0 0 1)"], "change_in_formation_energy_meV": [1908, 951, 0, -1154, -2293], "mean_distance_from_H_to_its_1_nearest_C_Å": [1.005, 1.012, 1.021, 1.023, 1.025], "mean_distance_from_Sn_to_its_4_nearest_C_Å": [1.87, 1.876, 1.882, 1.891, 1.9]}, "charge_-1": {"plane": ["(0 1 0)", "(0 1 0)", null, "(0 0 1)", "(0 0 1)"], "change_in_formation_energy_meV": [1636, 826, 0, -1342, -2665], "mean_distance_from_H_to_its_1_nearest_C_Å": [1.007, 1.02, 1.039, 1.038, 1.036], "mean_distance_from_Sn_to_its_4_nearest_C_Å": [1.887, 1.889, 1.891, 1.901, 1.911]}, "(+1/0)_above_the_valence_band_eV": [2.732, 2.831, 2.917, 2.588, 2.267], "(0/-1)_above_the_valence_band_eV": [3.514, 3.661, 3.786, 3.598, 3.414]}, "uniaxial_stress_along_[1 1 0]_unless_another_is_named": {"strain_%": [-1.0, 0.0, 1.0], "stress_GPa": [-12.67, 0.0, 11.93], "volume_change_per_unit_strain": 0.87, "band_gap_eV": [5.247, 5.328, 5.13], "rise_of_the_valence_top_beyond_its_mean_slope_meV": [52, 0, 63], "what_spin–orbit_coupling_would_add_to_that_rise_meV": [-4, 0, -4], "charge_+1": {"direction": ["[1 -1 0]", null, "[1 1 0]"], "change_in_formation_energy_meV": [469, 0, -469], "the_same_at_the_conduction_band_meV": [388, 0, -667], "mean_distance_from_H_to_its_1_nearest_C_Å": [1.031, 1.033, 1.034], "mean_distance_from_Sn_to_its_4_nearest_C_Å": [1.893, 1.897, 1.902]}, "charge_0": {"direction": ["[1 0 1]", null, "[1 1 0]"], "change_in_formation_energy_meV": [461, 0, -684], "mean_distance_from_H_to_its_1_nearest_C_Å": [1.011, 1.021, 1.021], "mean_distance_from_Sn_to_its_4_nearest_C_Å": [1.881, 1.882, 1.887]}, "charge_-1": {"direction": ["[1 0 1]", null, "[1 1 0]"], "change_in_formation_energy_meV": [360, 0, -810], "mean_distance_from_H_to_its_1_nearest_C_Å": [1.017, 1.039, 1.039], "mean_distance_from_Sn_to_its_4_nearest_C_Å": [1.895, 1.891, 1.895]}, "(+1/0)_above_the_valence_band_eV": [2.909, 2.917, 2.702], "(0/-1)_above_the_valence_band_eV": [3.685, 3.786, 3.66]}}, "run_times": ["HSE06 relaxation and search for lower states of the perfect supercell, in the DFT code (256 atoms): 982 s on 8 vCPUs (AMD EPYC).", "HSE06 relaxation and search for lower states, in the DFT code, 3 runs (257 atoms): 28 to 37 s each on one H100.", "HSE06 relaxations and searches for lower states under strain of the perfect supercell, in the DFT code, 5 runs (256 atoms): 34 to 77 s each on one H200.", "HSE06 relaxations and searches for lower states under strain, in the DFT code, 3 runs (257 atoms): 151 to 248 s each on one H100.", "HSE06 relaxations and searches for lower states under strain of the perfect supercell, in the DFT code (256 atoms): 67 s on one H100.", "DD-r²SCAN relaxation and search for lower states of the perfect supercell, in the DFT code (256 atoms): 31 s on one H200.", "DD-r²SCAN relaxation and search for lower states, in the DFT code, 3 runs (257 atoms): 35 to 42 s each on one H100.", "r²SCAN relaxation and search for lower states of the perfect supercell, in the DFT code (256 atoms): 198 s on 8 vCPUs (AMD EPYC).", "r²SCAN relaxation and search for lower states, in the DFT code, 3 runs (257 atoms): 210 to 549 s each on 8 vCPUs (AMD EPYC, Intel Xeon)."]}